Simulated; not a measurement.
{"formula": "Y3Zr3Rh9Si2", "space_group": "P-62m", "property": "orbital make-up of the electronic states", "method": {"name": "r²SCAN, with Löwdin's projections of the states", "program": "our DFT code", "known_error": "In our tests on 61 crystals, our DFT code and VASP agreed within 0.05 eV on a centre and 1 point on a share nine times in ten, but another choice of orbitals often changes a share by 10 to 60% of itself, and typically moves a centre by 0.1 eV, or by 0.3 for an early metal's d and 0.7 for a metal's p."}, "notes": ["Our DFT code projects the states on free atoms' orbitals, made orthogonal by Löwdin's method, and our own script averages over energy, so counts and shares are approximate.", "A shell's centre is the mean energy of the middle 80% of its filled states, over all its element's atoms, and its marks are the means around their 10% and 90% points. Its count includes its share of the bonds, so a formally empty shell has one too.", "Energies are from the Fermi level, and states are counted down to −12 eV, or −17 for Y 4d, Zr 4d and Si 3p. A shell may have gaps between its marks, so its centre is a mean and needn't be a level. Weight in a distant band can pull a mark far out, and the centre too.", "Densities of states are of both spins, and are converged to about 5%, except beside narrow peaks and in dips. Those at the Fermi level are averaged over about 0.1 eV, so beside a steep edge they take in its tail.", "The rest of the states lies in shells that aren't named, such as most elements' outer s, or in no orbital, as between the atoms. Most metals' empty p shells aren't projected on, so their neighbours' counts and shares take in part of that weight.", "The d shell of Y is wide enough to take in part of the neighbours' states, so its weight in the filled states and at the Fermi level can be too high."], "structure": {"cell": {"a": 9.844, "c": 3.499}, "sites": [["Y", "3f", 0.4111, 0, 0], ["Zr", "3f", 0.7708, 0, 0], ["Rh", "3g", 0.1638, 0, 0.5], ["Rh", "6k", 0.1867, 0.705, 0.5], ["Si", "2c", "1/3", "2/3", 0]], "relaxed_in": "r²SCAN", "starting_structure": "a guess, made by putting other elements into another crystal's structure, and relaxing or resizing it with learned potentials"}, "values": {"filled_shells": {"Y 4d": {"electrons_per_atom": 2.0, "centre_eV": -2.66, "lower_mark_eV": -5.3, "upper_mark_eV": -0.7}, "Zr 4d": {"electrons_per_atom": 2.9, "centre_eV": -2.87, "lower_mark_eV": -4.6, "upper_mark_eV": -0.7}, "Rh 4d": {"electrons_per_atom": 8.4, "centre_eV": -2.89, "lower_mark_eV": -4.6, "upper_mark_eV": -1.4}, "Si 3p": {"electrons_per_atom": 2.7, "centre_eV": -4.45, "lower_mark_eV": -6.0, "upper_mark_eV": -1.3}}, "states_at_the_fermi_level_per_eV_per_atom": 0.28, "mean_states_per_eV_per_atom_in_ranges_from_the_fermi_level": {"−1.5 to 0 eV": 0.58, "−0.3 to 0 eV": 0.33, "0 to 0.3 eV": 0.29, "0 to 1.5 eV": 0.64}, "shares_at_the_fermi_level_percent": {"Rh 4d": 39, "Y 4d": 15, "Zr 4d": 14, "Si 3p": 8, "the rest": 24}, "states_at_the_fermi_level_per_eV_per_atom_of_its_element": {"Y 4d": 0.23, "Zr 4d": 0.23, "Rh 4d": 0.21, "Si 3p": 0.19}}, "ground_state": {"method": "r²SCAN", "program": "our DFT code", "energy_above_hull_meV_per_atom": 0, "magnetic_order": "none"}, "notes_on_the_results": {"notes": ["Within 1.5 eV of the Fermi level the density of states, per eV and atom and averaged over about 0.1 eV, is highest (1.31) at the lower end of that range. Within 1.5 eV of the Fermi level it is lowest (0.28) at the Fermi level."]}, "run_times": {"this_property": ["Our DFT code, r²SCAN single point with density of states (17 atoms, 160 k-points, 1,216-point k-mesh for the density of states): 50 s on 16 vCPUs (AMD EPYC)."]}}